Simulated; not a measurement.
{"material": "amorphous Al₅₀Si₂₉La₂₁ oxide", "family": "silicate, aluminate and oxynitride glasses", "design": {"Al": 50, "Mg": 0, "Sr": 0, "La": 21, "Y": 0, "Sc": 0, "Ta": 0, "Ti": 0, "nitrogen": 0}, "nominal_atomic_percent": {"Al": 18.9, "Si": 10.96, "La": 7.94, "O": 62.19}, "method": "One small cell of this glass, which a learned potential quenched from the melt. r²SCAN in the DFT code relaxed the atoms without spin, in a cell whose volume the potential had set, and HSE06 was run on the result. A gap lies between a cell's highest filled and lowest empty levels at Γ, so tail and defect states count. The formation energy is from the elements' crystals and O₂ and N₂ molecules, with no correction. The quench is many orders of magnitude faster than any real melt's, and the glass has no hydrogen or pores, so a deposited film may be denser or lighter. This composition may crystallise or unmix when it is really melted.", "check_against_measurements": "None of these values has been checked against measurements.", "atoms_in_the_cell": {"Al": 16, "La": 6, "O": 51, "Si": 9}, "shows_crystalline_order": false, "formation_energy_ev_per_atom": -3.189, "r2scan_gap_ev": 4.389, "hse06_gap_ev": 5.759, "relaxation": {"converged": true, "steps": 6, "energy_change_ev": -0.1, "largest_force_left_ev_per_angstrom": 0.051}, "structure_from_the_learned_potential": {"cubic_cell_side_angstrom": 10.323, "positions_angstrom": {"Al": [[9.461, 8.191, 1.529], [9.305, 8.056, 4.71], [0.138, 0.482, 1.921], [9.794, 9.595, 7.52], [5.324, 6.264, 3.425], [10.101, 0.728, 5.235], [2.161, 9.378, 7.116], [4.585, 4.223, 1.193], [8.239, 6.495, 7.702], [0.37, 3.355, 2.045], [3.931, 3.568, 7.105], [4.654, 8.594, 8.168], [4.612, 8.661, 5.28], [4.267, 3.348, 4.077], [0.9, 6.865, 8.708], [7.184, 9.202, 6.219]], "La": [[0.663, 3.502, 8.044], [3.159, 8.204, 1.267], [8.183, 4.889, 0.283], [2.178, 6.235, 4.867], [7.262, 1.91, 2.238], [4.744, 1.312, 9.263]], "O": [[3.789, 2.694, 0.776], [9.703, 6.028, 8.568], [8.175, 8.57, 7.87], [6.512, 8.697, 4.567], [2.0, 6.452, 2.414], [0.608, 7.699, 4.669], [4.474, 0.114, 5.253], [3.12, 8.215, 6.242], [5.677, 8.372, 6.773], [5.933, 9.183, 9.322], [0.532, 4.801, 6.085], [7.588, 5.003, 7.009], [1.385, 7.072, 0.05], [8.656, 4.465, 4.606], [6.195, 7.311, 2.282], [6.884, 0.59, 6.213], [6.282, 3.879, 1.087], [3.369, 0.212, 1.203], [8.348, 6.949, 5.769], [8.321, 8.558, 0.275], [9.985, 2.416, 5.741], [3.79, 5.435, 0.264], [1.31, 1.838, 1.628], [3.45, 9.908, 8.241], [4.59, 4.865, 8.087], [8.534, 8.327, 3.093], [6.308, 5.587, 4.646], [6.588, 10.031, 2.26], [9.725, 6.448, 1.546], [4.471, 4.743, 2.918], [2.125, 5.653, 8.307], [3.896, 7.376, 9.108], [9.889, 0.759, 3.535], [4.162, 7.479, 3.967], [7.023, 1.515, 9.933], [0.801, 8.464, 7.984], [9.023, 9.534, 5.757], [0.593, 9.16, 1.613], [2.76, 2.764, 8.145], [9.185, 0.947, 0.824], [5.035, 2.191, 6.962], [5.729, 2.356, 4.43], [8.968, 3.386, 1.923], [0.894, 0.122, 6.491], [3.314, 2.166, 3.241], [7.13, 6.744, 9.121], [3.534, 4.068, 5.479], [9.129, 3.025, 9.415], [0.92, 4.489, 0.813], [9.303, 0.607, 8.503], [0.757, 3.896, 3.662]], "Si": [[7.648, 5.41, 5.465], [8.633, 1.474, 9.688], [7.331, 8.355, 9.37], [3.639, 5.77, 9.001], [2.977, 1.669, 1.772], [5.529, 1.276, 5.68], [0.973, 6.038, 1.262], [6.875, 8.642, 2.97], [10.134, 3.859, 4.977]]}}, "structure_relaxed_by_dft": {"cubic_cell_side_angstrom": 10.323, "positions_angstrom": {"Al": [[9.468, 8.199, 1.525], [9.306, 8.053, 4.699], [0.117, 0.489, 1.923], [9.811, 9.575, 7.509], [5.345, 6.253, 3.449], [10.104, 0.747, 5.232], [2.19, 9.384, 7.083], [4.581, 4.225, 1.205], [8.248, 6.509, 7.706], [0.33, 3.375, 2.046], [3.967, 3.579, 7.109], [4.684, 8.596, 8.177], [4.613, 8.659, 5.258], [4.25, 3.35, 4.1], [0.913, 6.858, 8.705], [7.18, 9.204, 6.2]], "La": [[0.702, 3.495, 8.022], [3.119, 8.219, 1.324], [8.176, 4.843, 0.24], [2.169, 6.246, 4.871], [7.228, 1.886, 2.25], [4.738, 1.344, 9.246]], "O": [[3.782, 2.683, 0.804], [9.714, 6.034, 8.568], [8.194, 8.547, 7.865], [6.505, 8.682, 4.553], [1.987, 6.462, 2.414], [0.608, 7.722, 4.617], [4.472, 0.11, 5.252], [3.108, 8.205, 6.194], [5.671, 8.38, 6.76], [5.963, 9.187, 9.311], [0.516, 4.832, 6.071], [7.59, 5.008, 7.048], [1.371, 7.08, 0.057], [8.628, 4.443, 4.625], [6.24, 7.259, 2.295], [6.902, 0.597, 6.173], [6.269, 3.86, 1.071], [3.317, 0.206, 1.275], [8.374, 6.926, 5.763], [8.357, 8.589, 0.253], [10.007, 2.431, 5.738], [3.787, 5.431, 0.268], [1.278, 1.854, 1.634], [3.486, 9.918, 8.208], [4.619, 4.873, 8.101], [8.538, 8.359, 3.083], [6.283, 5.596, 4.719], [6.529, 9.994, 2.243], [9.711, 6.455, 1.545], [4.477, 4.736, 2.93], [2.144, 5.65, 8.307], [3.902, 7.381, 9.104], [9.865, 0.765, 3.534], [4.164, 7.492, 3.919], [7.03, 1.507, 9.876], [0.833, 8.447, 7.947], [9.028, 9.529, 5.753], [0.598, 9.175, 1.63], [2.809, 2.776, 8.178], [9.148, 0.929, 0.839], [5.045, 2.173, 6.961], [5.713, 2.355, 4.421], [8.93, 3.389, 1.918], [0.898, 0.128, 6.486], [3.263, 2.177, 3.278], [7.138, 6.744, 9.142], [3.538, 4.084, 5.5], [9.178, 2.992, 9.425], [0.901, 4.499, 0.814], [9.341, 0.573, 8.52], [0.722, 3.92, 3.654]], "Si": [[7.645, 5.391, 5.495], [8.645, 1.458, 9.684], [7.348, 8.346, 9.376], [3.654, 5.774, 9.009], [2.947, 1.685, 1.803], [5.529, 1.27, 5.668], [0.951, 6.046, 1.263], [6.871, 8.628, 2.958], [10.123, 3.878, 4.982]]}}, "run_times": ["a learned potential's quench at 7 K/ps in LAMMPS, 4 melts to a run, 4 runs (402 atoms): 4,050 to 4,095 s each on 4 vCPUs (AMD EPYC).", "a learned potential's quench of 6 small cells in LAMMPS (82 atoms): 236 s on 4 vCPUs (AMD EPYC).", "r²SCAN relaxation, 6 runs (82 atoms): 30 to 54 s each on 16 vCPUs (Intel Xeon).", "r²SCAN single point, 6 runs (82 atoms): 5 to 12 s each on 16 vCPUs (AMD EPYC, Intel Xeon).", "HSE06 single point, 6 runs (82 atoms): 12 to 36 s each on 16 vCPUs (AMD EPYC, Intel Xeon)."]}